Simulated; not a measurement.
{"what": "One Cl atom of 5 eV hits a monolayer of WS₂, along the normal, as an ion from a plasma would", "aimed_at": "a point 0.1 Å from the highest W atom", "series": "Other records change one of the energy, the projectile, the angle, the aim and the surface.", "method": "Born–Oppenheimer dynamics on r²SCAN forces from plane-wave PAW DFT in VASP, at a cutoff of 400 eV, with the PAW files S_GW, W_sv_GW and Cl_h, the Γ point, Gaussian smearing of 0.08 eV and no dipole correction. Our script moved the atoms by velocity Verlet, with a varying time step. The slab was relaxed in r²SCAN, to forces of 0.01 eV/Å, and starts at rest, with no thermal or zero-point motion. The Cl arrives as a neutral atom with 5 eV far from the surface, and stands for an ion that has been neutralised on its way in. It starts spin-polarised, and the total spin is free to change. Atoms over 7.1 Å to the side of the first contact have a weak friction, which takes up what would have spread sideways, unless the projectile has touched them or they're off their sites. Spin-polarised states are tried as atoms come loose. They're also tried every 70 steps while a bond is broken. From 64 fs on, up to 32 more trials come every four steps while a recoil of B, C, N, O, S, Se, Mo or W that has been torn from its bonds has no moment, or has come back with a high spin (when a lower one is tried), and up to 20 of them every ten steps while a bond is broken and there's no spin. A torn recoil counts as loose. If a trial's state is lower, and the atom or group that gains the moment is loose, that gets the difference back as motion, having been pulled back by too high a state. Otherwise the difference is lost. Whatever comes clear of the slab is taken out of the cell, and its energy is corrected for the rest of its way by calculating it and the slab apart. The run ends 60 fs after the last atom had 1 eV or was on its way out, or at a limit of time or steps. It goes on for up to 510 fs after the hardest collision while a halogen, or a projectile heavier than He, is driven in and most of the energy is potential, since it may then rebound. If a bond has changed, or the slab has gained or lost an atom, it's then relaxed with its back held, which is a sudden quench.", "surface": "The sheet has the bulk crystal's lattice, and hangs free. For this impact it was repeated sideways, to 2.25 times the area. The cell is W₃₆S₇₂, over 313 Å², and 3.1 Å thick.", "known_errors": "This is one trajectory, and no yield or mean. The first collision changes smoothly with the aim and the energy, but what leaves and what damage stays can change wholly with a shift of a few tenths of an Å, as a real surface's vibrations would bring. The surface is undamaged, where one under a plasma is soon disordered. The electrons stay in their ground state, so an ion's neutralisation energy and any heating of the electrons are left out. The usual cells' sizes and frictions were tested with the learned potential NEP89 and a ZBL repulsion, on 780 impacts of Ar at 25 to 75 eV on 13 surfaces, against cells of about 800 to 1,500 atoms, which for the amorphous ones were wider but no deeper. The projectile's fate was the same in 97%, and the energy that it kept differed by a mean 0.4% of the impact's. Where either cell lost an atom off its top, both lost as many in about 70%. The counts of broken bonds differed by 28% of their mean. The sheet has no substrate, which would stiffen it, and could catch or send back what passes through. This sort of impact hasn't been checked against measurements.", "depths": "Depths count down from the host's top, which is the highest atom of its own elements in the slab at rest, outside any loose molecule, and are negative above that. Bonds are judged by distance.", "first_atoms_near_the_line_of_flight_in_r²SCAN": [{"atom": "S", "depth_Å": 0.0, "off_the_line_by_Å": 1.77, "bonded_to": "3 W", "its_shortest_bond_Å": 2.41, "Bader_charge_e": -0.7}, {"atom": "S", "depth_Å": 0.0, "off_the_line_by_Å": 1.8, "bonded_to": "3 W", "its_shortest_bond_Å": 2.41, "Bader_charge_e": -0.7}, {"atom": "S", "depth_Å": 0.0, "off_the_line_by_Å": 1.93, "bonded_to": "3 W", "its_shortest_bond_Å": 2.41, "Bader_charge_e": -0.7}, {"atom": "W", "depth_Å": 1.56, "off_the_line_by_Å": 0.1, "bonded_to": "6 S", "its_shortest_bond_Å": 2.41, "Bader_charge_e": 1.41}], "outcome_in_r²SCAN": "The Cl is reflected, and keeps 1.91 eV (38.2% of its energy). Nothing else leaves within 207 fs. No bond is left broken or new.", "the_trajectory_in_r²SCAN": {"fs": 207, "steps": 74, "the_projectile's_greatest_depth_Å": -1.14, "its_closest_approaches_Å": {"S": 2.1, "W": 2.74}, "what_came_clear": [{"what": "Cl", "through": "the top", "clear_after_fs": 149, "kinetic_energy_far_away_eV": 1.91, "degrees_from_the_normal": 27, "turned_by_degrees": 153, "cost_of_the_rest_of_its_way_when_taken_out_eV": 0.27}], "greatest_kinetic_energy_of_one_of_the_slab's_atoms_eV": {"S": {"in_the_trajectory": 0.7, "from_a_head-on_collision_of_two_free_atoms": 4.99}, "W": {"in_the_trajectory": 0.22, "from_a_head-on_collision_of_two_free_atoms": 2.71}}, "where_the_energy_is_at_the_end_eV": {"the_motion_of_all_that_left": 1.91, "the_motion_of_all_that_stayed": 1.78, "potential_energy": 1.34, "taken_up_by_friction": 0.01, "lost_by_the_total's_error": -0.05}, "some_steps": {"columns": ["fs", "the projectile's depth, Å", "its kinetic energy, eV", "its nearest atom, Å", "the slab's kinetic energy, eV", "the potential energy, eV"], "rows": [[1.3, -3.28, 5.34, "S 3.73", 0.0, -0.34], [12.9, -2.65, 5.39, "S 3.18", 0.0, -0.39], [24.7, -2.02, 4.79, "S 2.68", 0.01, 0.21], [41.2, -1.33, 1.61, "S 2.20", 0.27, 3.14], [44.2, -1.25, 1.02, "S 2.15", 0.43, 3.57], [75.7, -1.45, 1.37, "S 2.38", 1.01, 2.64], [95.7, -2.05, 2.32, "S 2.52", 1.58, 1.12], [113.1, -2.63, 2.45, "S 2.72", 1.45, 1.12], [130.5, -3.21, 2.3, "S 3.28", 1.27, 1.46], [148.6, -3.78, 2.18, "S 4.00", 1.89, 0.96], [190.2, null, null, null, 1.39, 1.75]]}}, "the_hardest_collision": {"about": "The step with the greatest force on the projectile, before anything had left. Its potential energy counts from the slab at rest and the projectile far away, and is a single point in each method on r²SCAN's structures.", "fs": 44.2, "depth_Å": -1.25, "nearest_atom": "S", "distance_Å": 2.15, "r²SCAN_force_eV_per_Å": 8.3, "the_projectile's_kinetic_energy_eV": 1.02, "potential_energy_eV": {"r²SCAN": 3.57, "r²SCAN+rVV10": 3.39, "PBEsol": 2.66, "RPBE": 3.84}, "the_methods'_spread": "1.18 eV, which is 24% of the impact's energy"}, "starting_structure": {"about": "36 atoms at and beneath the first contact, relaxed in r²SCAN. All places are in Cartesian Å, with x and y from the aim, and z from the host's top. The line of flight crosses x = y = 0 at z = -1.56.", "cell": [[-9.512, 16.475, 0.0], [-9.512, -16.475, 0.0], [0.0, 0.0, 17.1]], "r²SCAN_gap_on_these_k-points_eV": 2.03, "atoms": ["S 1.49 -0.95 0.00", "S -0.09 1.80 0.00", "S -1.68 -0.95 0.00", "S 3.08 1.80 0.00", "S -0.09 -3.69 0.00", "S -3.26 1.80 0.00", "S 4.66 -0.95 0.00", "S 1.49 4.54 0.00", "S 3.08 -3.69 0.00", "S -1.68 4.54 0.00", "S -3.26 -3.69 0.00", "S -4.85 -0.95 0.00", "W -0.09 -0.03 -1.56", "W 3.08 -0.03 -1.56", "W 1.49 2.71 -1.56", "W 1.49 -2.78 -1.56", "W -1.68 2.71 -1.56", "W -1.68 -2.78 -1.56", "W -3.26 -0.03 -1.56", "W 4.66 2.71 -1.56", "W 4.66 -2.78 -1.56", "W -0.09 5.46 -1.56", "W -0.09 -5.53 -1.56", "W -4.85 2.71 -1.56", "S 1.49 -0.95 -3.13", "S -0.09 1.80 -3.13", "S -1.68 -0.95 -3.13", "S 3.08 1.80 -3.13", "S -0.09 -3.70 -3.13", "S -3.26 1.80 -3.13", "S 4.66 -0.95 -3.13", "S 1.49 4.54 -3.13", "S 3.08 -3.70 -3.13", "S -1.68 4.54 -3.13", "S -3.26 -3.70 -3.13", "S -4.85 -0.95 -3.13"]}, "run_times": ["r²SCAN relaxation in VASP (108 atoms): 1,420 s on 32 vCPUs (Intel Xeon).", "single points of a free atom or molecule in VASP, in several spin states (r²SCAN) (1 atoms): 28 s on 16 vCPUs (AMD EPYC).", "a leg of a r²SCAN trajectory in VASP, 6 runs (109 atoms): 2,313 to 13,783 s each on 32 vCPUs (AMD EPYC, Intel Xeon).", "single points in VASP (r²SCAN, r²SCAN+rVV10, PBEsol, RPBE), 2 runs (108 to 109 atoms): 535 to 992 s each on 32 vCPUs (Intel Xeon).", "single points of a free atom or molecule in VASP, in several spin states (r²SCAN, r²SCAN+rVV10, PBEsol, RPBE) (1 atoms): 68 s on 16 vCPUs (AMD EPYC).", "r²SCAN single point in VASP, with Bader's charges by critic2 (108 atoms): 315 s on 32 vCPUs (AMD EPYC)."]}